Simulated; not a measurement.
{"property": "cleavage with guests", "host": "Ir", "host_structure": "fcc", "plane": "(1 1 1)", "guest": "Si on Ir sites", "coverage": "3.91 per nm², which is 1 in 4 of the plane's own cells", "series": ["The cleavage of fcc Ir on (1 1 1), with guests on Ir sites, 1 in 4 cells", "The cleavage of fcc Ir on (1 1 1), with Si on Ir sites"], "definition": "The guests lie in an ordered sheet at the cut. The work of separation is the energy to part the crystal at a cut, per unit area, and so is the sum of the two new faces' energies. The rigid one moves the two sides apart with no atom relaxed, and the traction is its slope with the opening. The relaxed work's change for each guest is the guest's energy on the new face less that in the crystal, which is the segregation energy in Rice and Wang's theory of embrittlement. A negative one weakens the crystal. The number of guests is fixed, as in a fast fracture, and every cell is neutral. The relaxed work takes them from their lowest form in the crystal to their lowest on a face, and the rigid one parts the crystal as it has relaxed around them. The rigid values are those of one cut. The cut one layer further along, or one that leaves the guests on the other half, can be weaker. Other defects of the same atoms in the crystal, such as an interstitial guest beside a vacancy, weren't searched, and may be lower. The z axis is the plane's normal, so a slab's upper face is (1 1 1).", "method": "r²SCAN in VASP 6.6.1 (a patched build), on 28 sites that are 15.5 Å thick, in a cell of 5.44 × 5.44 Å at 60°, with about 12.5 Å of vacuum once they're apart. The learned potential PET-MAD ranked the plane's cuts, of which r²SCAN's lowest was taken, and searched the clean faces for a reconstruction in this cell. It then relaxed the guest from the faces' outermost Ir sites, and from each sort of Ir site in the crystal, in 22 relaxations. r²SCAN relaxed the lowest forms, and every value and structure here is DFT's. In the crystal the plane's lattice and the cell's lean were held, and its height relaxed on the coarser mesh, so the traction at no opening isn't quite zero. The guest was given no moment of its own in its relaxations. In the guest's relaxations, the host's own atoms were given moments only on a face whose clean form has some. Proposed forms in which a layer peels off, or a whole dense plane of a clean face slides onto other sites, were left out, since in a metastable crystal they begin another phase. The slab's middle, with 4 of its atoms, was held as in the crystal. The rest was relaxed on 25 k-points, and the energy is on 75 k-points, with Methfessel–Paxton smearing of 0.16 eV and, where its faces differ, a dipole correction. A relaxation had that only if the slab has a gap and its two vacuum levels differ by over 1 eV. The closed cell has the same points in the plane, and its cut was opened by lengthening its third vector, with fewer points along that as it opens, which can move the curve's tail by up to 3% of the work. All values are from plane waves to 600 eV and the PAW datasets Ir_sv_GW and Si. Stresses were corrected for the basis's Pulay stress. Moments, parallel on each face, were tried on any d elements among the atoms that lose bonds. A magnetic state is given if it's over 4 meV lower, so where moments are just setting in, a traction can be too high by a few per cent of the peak. PBEsol, RPBE and r²SCAN+rVV10 repeated the key energies, and the traction at r²SCAN's peak, as single points on its structures, strained to their own lattices, but for r²SCAN+rVV10, which is on r²SCAN's. The other functionals had the starting moments of r²SCAN's magnetic states, and tried no others. Bader's charges are from critic2. Neighbours are listed out to 3.32 Å, or to 1.22 times the nearest one's distance if that is more, and gaps are those on the k-mesh. There is no spin–orbit coupling, zero-point motion or temperature.", "known_errors": "On the cases calculated so far, the main method missed its check against published measurements, most of them taken from abstracts or at second hand: against solutes' measured enthalpies of segregation to elements' surfaces, the sign was right in 63 of 69. The size was off by 85% (0.33 eV) at the median of 30, and typically 1.7 times the measured one, and the order was right in 87% of the pairs whose measurements differ by over 30%. In a few tests, a finer k-mesh, a thicker slab or single points in a second code, our DFT code, moved a guest's change in the relaxed work by about 0.01 eV, or under 1% of its cell's work. A harder search of 9 random cases moved none by over 0.01 eV. Those forms are included, but a face, or a guest on a site, may have a lower one too. The changes in the rigid work and the traction depend far more on the guest's form, and on how it lies to the cut: with N in AlN, two equally low forms give the first as 0.0 and −1.0 eV. ", "change_in_the_relaxed_work_eV_per_guest": {"r2SCAN": -0.66, "PBEsol": -0.63, "RPBE": -0.59, "r2SCAN+rVV10": -0.72}, "agreement_on_that_change": "The methods agree on the sign. They span 0.13 eV, or 20% of their mean size.", "change_in_the_relaxed_work_percent": {"r2SCAN": -8.1, "PBEsol": -7.5, "RPBE": -8.6, "r2SCAN+rVV10": -7.7}, "change_in_the_rigid_work_eV_per_guest": {"r2SCAN": -0.51, "PBEsol": -0.53, "RPBE": -0.44, "r2SCAN+rVV10": -0.59}, "change_in_the_peak_traction_percent": {"r2SCAN": -7.4, "PBEsol": -8.3, "RPBE": -8.0, "r2SCAN+rVV10": -7.6}, "agreement_on_the_traction's_change": "The methods agree on the sign. They span 0.9 percentage points, or 12% of their mean size.", "relaxed_work_of_separation_J_per_m2": {"with_guests": {"r2SCAN": 4.63, "PBEsol": 4.93, "RPBE": 3.79, "r2SCAN+rVV10": 5.44}, "clean": {"r2SCAN": 5.04, "PBEsol": 5.33, "RPBE": 4.15, "r2SCAN+rVV10": 5.9}}, "peak_traction_GPa": {"with_guests": {"r2SCAN": 39.3, "PBEsol": 41.0, "RPBE": 34.3, "r2SCAN+rVV10": 41.7}, "clean": {"r2SCAN": 42.5, "PBEsol": 44.7, "RPBE": 37.3, "r2SCAN+rVV10": 45.1}}, "cut": {"bonds_broken_in_the_cell": "12 Ir–Ir of 2.72 Å", "outermost_atoms": "4 Ir on both faces", "gap_between_its_atomic_planes_ang": 2.22}, "perfect_crystal_r2SCAN": {"space_group": "Fm-3m (225)", "conventional_cell_to_which_the_indices_refer": {"a_ang": 3.843}, "atoms": [{"element": "Ir", "neighbours_ang": "12 Ir at 2.718", "bader_charge_e": 0.0}]}, "guest_in_the_crystal_r2SCAN": {"distance_from_the_cut's_middle_ang": 1.09, "neighbours_ang": "6 Ir at 2.689, 6 Ir at 2.718", "bader_charge_e": 1.03, "expansion_along_the_normal_on_the_coarser_mesh_ang": -0.02, "that_on_the_finer_mesh_estimated_from_its_remaining_stress_ang": -0.05, "starts_on_the_coarser_mesh": [{"start": "one of the search's", "ended": "as the one given"}], "structure": {"cell_ang": [[5.435, 0.0, 0.0], [2.718, 4.707, 0.0], [-2.718, -1.569, 15.513]], "atoms_ang": ["Ir 1.359 0.785 1.099", "Ir 2.719 1.570 3.314", "Ir 4.077 2.354 5.542", "Ir 5.438 3.139 7.765", "Ir 6.794 3.923 9.972", "Ir 8.157 4.710 12.217", "Ir 2.722 3.136 1.080", "Ir 4.077 3.921 3.314", "Ir 5.438 4.706 5.532", "Ir 6.794 5.489 7.765", "Ir 8.155 6.275 9.983", "Ir 9.512 7.056 12.217", "Ir 10.871 7.845 14.405", "Ir 4.077 0.789 1.080", "Ir 5.434 1.570 3.314", "Ir 6.794 2.356 5.532", "Ir 8.151 3.139 7.765", "Ir 9.512 3.925 9.983", "Ir 10.867 4.710 12.217", "Ir 12.230 5.492 14.405", "Ir 5.431 3.136 1.080", "Ir 6.794 3.923 3.325", "Ir 8.151 4.706 5.532", "Ir 9.512 5.492 7.755", "Ir 10.869 6.275 9.983", "Ir 12.230 7.061 12.198", "Ir 13.589 7.845 14.405", "Si 9.512 5.492 14.405"]}}, "guest_on_a_face_r2SCAN": {"face": "upper", "height_over_the_host's_outermost_atom_ang": 0.0, "neighbours_ang": "3 Ir at 2.501, 3 Ir at 2.684, 3 Ir at 2.935", "bader_charge_e": 1.02, "work_function_eV": {"upper_face": 5.3, "lower_face": 5.53}, "starts_on_the_coarser_mesh": [{"start": "one of the search's", "ended": "as the one given"}], "structure": {"cell_ang": [[5.435, 0.0, 0.0], [2.718, 4.707, 0.0], [0.0, 0.0, 25.8]], "atoms_ang": ["Ir 1.359 0.784 6.300", "Ir 2.719 1.570 8.462", "Ir 4.077 2.353 10.680", "Ir 5.436 3.138 12.907", "Ir 6.795 3.922 15.099", "Ir 8.167 4.697 17.344", "Ir 2.719 3.139 6.301", "Ir 4.077 3.921 8.462", "Ir 5.436 4.707 10.673", "Ir 6.795 5.491 12.907", "Ir 8.155 6.277 15.136", "Ir 9.497 7.054 17.344", "Ir 10.773 7.651 19.523", "Ir 4.075 0.784 6.301", "Ir 5.434 1.569 8.462", "Ir 6.795 2.353 10.673", "Ir 8.154 3.138 12.907", "Ir 9.511 3.923 15.136", "Ir 10.873 4.724 17.344", "Ir 12.447 5.503 19.523", "Ir 5.437 3.136 6.301", "Ir 6.795 3.922 8.467", "Ir 8.153 4.707 10.673", "Ir 9.512 5.491 12.907", "Ir 10.871 6.274 15.136", "Ir 12.230 7.060 17.369", "Ir 13.471 8.027 19.523", "Si 9.512 5.491 19.526"]}}, "clean_slab_r2SCAN": {"work_function_eV": 5.52, "largest_move_from_the_crystal's_sites_ang": 0.06}, "rigid_opening_with_guests_r2SCAN": {"columns": ["opening_ang", "energy_J_per_m2", "traction_GPa"], "rows": ["0 | 0.0 | 0.66", "0.25 | 0.526 | 34.5", "0.45 | 1.286 | 39.3", "0.65 | 2.045 | 35.7", "0.9 | 2.842 | 27.9", "1.4 | 3.87 | 14.3", "2.2 | 4.53 | 4.11", "apart | 4.796 | –"]}, "rigid_opening_clean_r2SCAN": {"columns": ["opening_ang", "energy_J_per_m2", "traction_GPa"], "rows": ["0 | 0.0 | 0.13", "0.25 | 0.559 | 36.9", "0.45 | 1.374 | 42.5", "0.65 | 2.193 | 38.8", "0.9 | 3.059 | 30.3", "1.4 | 4.162 | 15.0", "2.2 | 4.844 | 4.21", "apart | 5.117 | –"]}, "run_times": ["r²SCAN relaxation of the crystal, in VASP (1 atoms): 229 s on 16 vCPUs (AMD EPYC).", "a search of cuts and their faces on the learned potential PET-MAD (7 atoms): 72 s on 16 vCPUs (Intel Xeon).", "r²SCAN relaxation of a slab, in VASP (7 atoms): 129 s on 16 vCPUs (AMD EPYC).", "r²SCAN trial of moments, in VASP (7 atoms): 237 s on 16 vCPUs (Intel Xeon).", "r²SCAN relaxation of a slab, from a shake, in VASP (7 atoms): 463 s on 16 vCPUs (Intel Xeon).", "a search of faces in a wider cell on the learned potential PET-MAD (28 atoms): 228 s on 16 vCPUs (AMD EPYC).", "r²SCAN relaxation of a slab, in VASP, 2 runs (28 atoms): 318 to 1,361 s each on 32 vCPUs (AMD EPYC).", "r²SCAN trial of moments, in VASP (28 atoms): 802 s on 32 vCPUs (AMD EPYC).", "r²SCAN relaxation of a slab, from a shake, in VASP (28 atoms): 2,228 s on 32 vCPUs (AMD EPYC).", "a search of a guest's sites on the learned potential PET-MAD (28 atoms): 91 s on 16 vCPUs (AMD EPYC).", "r²SCAN single point of the closed cell, in VASP, 3 runs (28 atoms): 291 to 977 s each on 32 vCPUs (AMD EPYC).", "r²SCAN single point of a slab, in VASP, 4 runs (28 atoms): 867 to 2,905 s each on 32 vCPUs (AMD EPYC, Intel Xeon).", "r²SCAN single point of a partly opened cut, in VASP, 12 runs (28 atoms): 610 to 1,535 s each on 32 vCPUs (AMD EPYC, Intel Xeon).", "PBEsol relaxation of the crystal, in VASP (1 atoms): 30 s on 16 vCPUs (AMD EPYC).", "PBEsol single point of the closed cell, in VASP, 2 runs (28 atoms): 284 to 295 s each on 32 vCPUs (AMD EPYC).", "PBEsol single point of a slab, in VASP, 4 runs (28 atoms): 320 to 800 s each on 32 vCPUs (AMD EPYC, Intel Xeon).", "PBEsol single point of a partly opened cut, in VASP, 2 runs (28 atoms): 283 to 347 s each on 32 vCPUs (AMD EPYC, Intel Xeon).", "RPBE relaxation of the crystal, in VASP (1 atoms): 33 s on 16 vCPUs (AMD EPYC).", "RPBE single point of the closed cell, in VASP, 2 runs (28 atoms): 279 to 334 s each on 32 vCPUs (AMD EPYC, Intel Xeon).", "RPBE single point of a slab, in VASP, 4 runs (28 atoms): 313 to 957 s each on 32 vCPUs (AMD EPYC, Intel Xeon).", "RPBE single point of a partly opened cut, in VASP, 2 runs (28 atoms): 279 to 412 s each on 32 vCPUs (AMD EPYC).", "r²SCAN+rVV10 single point of the closed cell, in VASP, 2 runs (28 atoms): 389 to 905 s each on 32 vCPUs (AMD EPYC, Intel Xeon).", "r²SCAN+rVV10 single point of a slab, in VASP, 4 runs (28 atoms): 927 to 1,355 s each on 32 vCPUs (AMD EPYC, Intel Xeon).", "r²SCAN+rVV10 single point of a partly opened cut, in VASP, 2 runs (28 atoms): 936 to 1,078 s each on 32 vCPUs (AMD EPYC, Intel Xeon).", "r²SCAN relaxation of the crystal with its guest, in VASP (28 atoms): 826 s on 32 vCPUs (Intel Xeon)."]}